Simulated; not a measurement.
{"capacitor": "A film of polar (Pca2₁) Hf₀.₅Zr₀.₅O₂ (111), 6 cation planes thick, at the polar bulk's lattice, between Ru(0001) electrodes, polarised upwards, with one O vacancy just under cation plane 2 (by its place in the cubic fluorite), on a site that is fourfold in the bulk", "model": "It's a periodic stack at 0 K, which starts as one domain with abrupt, coherent interfaces, though the search may move their outermost anions. One slab of the electrode joins the film's top to the next image's bottom, which shorts the capacitor. The cell's area is 45.3 Å², each plane has 4 of the film's cations, and the electrodes are strained onto it. The alloy is one ordered arrangement, with the same composition in every layer, so its gap can differ from a random alloy's. Unless a change is named, the film starts stoichiometric, with each face ending in a whole plane of O, one for each outermost cation. Its polar axis is at about 55° to its normal. Polarisation is counted from the cubic fluorite's, with every O kept between its two planes of cations.", "method": "Plane-wave PAW DFT in VASP 6.6.1 at 520 eV, with 4 irreducible k-points, Gaussian smearing of 0.15 eV and no spin. For each face the learned potential PET-MAD proposed structures, from a basin-hopping search of the registry and the outermost atoms' places, at one orientation of the electrode. Where it found several low ones, they were ranked by three DFT steps each, in a film of 4 cation planes whose middle was held as in the bulk. The whole stack's atoms and its third cell vector were then relaxed in r²SCAN+rVV10, with PET-MAD proposing the steps. Every other method is a single point on that structure. In that relaxed stack PET-MAD tried 2 anions to take. After three DFT steps its best starts had 0.00 eV and 0.13 eV (from the unrelaxed site) over the one that was relaxed in r²SCAN+rVV10, as a neutral cell. The defect repeats every 45 Å² (2.2×10¹⁴ cm⁻²), with its nearest image 7.1 Å away. A defect can trade electrons with the electrodes, and a charged one is then a sheet of charge, which can cost more than a dilute one would. The O goes to O₂ at 0 K, with no zero-point energy or correction of the molecule's binding. Where atoms took each other's sites, the defect is given where it ended. The emptied site is carried with the cation planes beside it. The bands' shifts are those of the electrostatic potential at the cations. A barrier is the distance from the Fermi level to the film's band edge, extrapolated to its outermost cations along the straight line of the electrostatic potential at its middle's atoms, whose slope is the field. In a polar (001) fluorite that line is fitted with a tail from each face, which falls to 31% a plane, so its field is the one that the middle would have without the faces' distortions. r²SCAN+rVV10's edges are those of a crystal that repeats the film's middle, on a Γ-centred mesh and without spin–orbit coupling. A layer's offset is null where it lacks a fifth or more of the bulk's anions.", "known_errors": "These energies have no measured values to be checked against. Faces of nearly the same energy can have very different barriers, and the search can miss a lower one. Between HfO₂, Hf₀.₅Zr₀.₅O₂ and ZrO₂ on one electrode, beyond the usual shift between those films, 30% of the barriers differed by over 0.25 eV (14% of their mean), and the worst by 2.5 eV, which can reverse the change on switching. So such a difference may come from the face that was found, and not from the film or electrode.", "numerical_checks": "The relaxation took 5 DFT points, and left a largest force of 0.030 eV/Å. A single point with spin ended with no moment over 0.05 µB.", "the_film's_bulk": {"lattice": "stress-free", "atoms_in_its_cell": 12, "that_cell's_r²SCAN+rVV10_edges_A": [5.245, 5.035, 5.057], "angles_deg": [90.0, 90.0, 90.0], "gaps_eV": {"r²SCAN+rVV10": 4.59, "PBEsol": 4.03, "LDA": 3.97, "RPBE": 4.14, "TASK": 5.33, "HSE06": 5.75}, "the_polar_phase's_r²SCAN+rVV10_polarisation_across_the_film_uC_per_cm2": 31.9, "its_PBEsol_optical_permittivity": 5.31}, "the_electrodes": {"crystal": "hcp Ru", "face": "Ru(0001)", "r²SCAN+rVV10_bulk_a_b_c_A": [2.699, 2.699, 4.255], "principal_strains_to_fit_the_film_percent": [2.6, -0.1], "atomic_planes": 6, "atoms_in_its_first_plane": {"Ru": 7}}, "energy_to_make_it_eV": {"r²SCAN+rVV10": 6.25, "PBEsol": 5.75, "LDA": 6.31, "RPBE": 5.09, "the_methods_agree_in_sign": "yes", "PBEsol_on_a_finer_k-mesh": 5.76}, "without_the_defect": {"outcome": "It stays polar, with 109% of the bulk's polarisation across its middle.", "r²SCAN+rVV10_barriers_at_the_bottom_and_top_eV": {"for_electrons": [1.82, 2.02], "for_holes": [2.77, 2.56]}, "r²SCAN+rVV10_upward_field_MV_per_cm": 1.4}, "r²SCAN+rVV10_surroundings": {"the_emptied_site": {"height_above_the_bottom_cation_plane_A": 2.22, "its_nearest_atoms_before_A": "Hf 2.12; Hf 2.17; Zr 2.20; Zr 2.28; O 2.55; O 2.55; O 2.56; O 2.64", "and_after_A": "O 2.17; Hf 2.18; O 2.28; O 2.39; Zr 2.42; Hf 2.43; O 2.51; O 2.52"}, "electrons_that_the_electrode's_own_atoms_gain_at_the_bottom_and_top_by_Bader": [0.44, 0.14], "cation_planes_from_the_bottom": {"height_A": [0.0, 3.11, 6.09, 9.04, 11.98, 14.91], "cations'_offset_above_their_layer's_anions_A": [-0.05, 0.21, 0.23, 0.23, 0.23, 0.29], "that_offset_in_the_bulk_A": [0.17, 0.17, 0.17, 0.17, 0.17, 0.17], "states_at_the_Fermi_level_per_eV_and_cation": [0.086, 0.0095, 0.00048, 0.00041, 0.0073, 0.13], "cations'_mean_Bader_charge_e": [2.48, 2.63, 2.67, 2.67, 2.67, 2.49], "that_offset_without_the_defect_A": [0.16, 0.19, 0.18, 0.18, 0.18, 0.23], "the_defect's_shift_of_the_bands_against_the_Fermi_level_eV": [-0.26, -0.81, -0.7, -0.47, -0.24, -0.05]}}, "r²SCAN+rVV10_structure": {"formula": "O47Hf12Zr12Ru42", "cell_A": [[-3.486, 6.227, 0.0], [-7.27, 0.0, 0.0], [1.478, 1.61, 30.829]], "only_these_atoms_are_printed": "those within 4.5 Å of the defect", "the_emptied_site_x_y_z_A": [-3.26, 0.06, 2.22], "atoms_x_y_z_A": "O -7.62 4.34 -0.81; O -5.71 1.10 -0.65; O -1.13 1.52 -0.60; Zr -3.70 0.08 -0.33; O -5.36 5.29 -0.27; Zr -5.14 3.13 -0.04; Hf -3.43 6.12 0.04; Hf -8.80 3.22 0.32; O -3.51 1.78 0.92; O -8.83 5.47 1.09; O -6.84 2.85 1.18; O -0.55 0.38 1.97; O -4.57 3.89 2.08; O -9.07 3.28 2.44; Hf -3.61 2.35 2.97; O -5.37 1.21 2.99; Zr -7.28 2.17 3.01; Zr -8.78 5.37 3.14; Hf -5.08 5.41 3.33; O -6.94 4.40 3.49; O -1.96 1.21 3.88; O -3.25 5.05 4.10; O -4.23 2.67 4.87; O -8.16 5.92 5.14; O -5.39 5.41 5.42; Hf -7.13 4.27 5.92; Zr -1.51 1.28 6.11"}, "run_times": ["r²SCAN+rVV10 relaxation of the film's bulk crystal in VASP (12 atoms): 830 s on 32 vCPUs (AMD EPYC).", "r²SCAN+rVV10, PBEsol, LDA, RPBE, TASK band edges of the film's bulk crystal in VASP (12 atoms): 117 s on 32 vCPUs (AMD EPYC).", "HSE06 band edges of the film's bulk crystal in VASP (12 atoms): 3,415 s on 32 vCPUs (AMD EPYC).", "r²SCAN+rVV10 Berry phases and PBEsol optical permittivity of the film's bulk crystal in VASP (12 atoms): 938 s on 32 vCPUs (AMD EPYC).", "r²SCAN+rVV10 relaxation of an electrode's bulk crystal in VASP (2 atoms): 217 s on 16 vCPUs (AMD EPYC).", "r²SCAN+rVV10 relaxation and single points of a molecule in VASP (2 atoms): 313 s on 16 vCPUs (AMD EPYC).", "search for an interface's structure with the learned potential PET-MAD, 2 runs (78 atoms): 348 to 415 s each on 32 vCPUs (AMD EPYC).", "first relaxation of a capacitor with the learned potential PET-MAD, 5 runs (90 to 114 atoms): 17 to 27 s each on 8 vCPUs (AMD EPYC, Intel Xeon).", "r²SCAN+rVV10 relaxation of a capacitor in VASP, with steps from PET-MAD, 8 runs (90 to 114 atoms): 1,007 to 2,406 s each on 32 vCPUs (AMD EPYC, Intel Xeon).", "search for a defect's site with the learned potential PET-MAD (114 atoms): 118 s on 32 vCPUs (AMD EPYC).", "r²SCAN+rVV10 single point of a capacitor in VASP, with Bader charges by critic2, 2 runs (113 to 114 atoms): 701 to 1,011 s each on 32 vCPUs (AMD EPYC, Intel Xeon).", "PBEsol, LDA, RPBE single points of a capacitor in VASP, 2 runs (113 to 114 atoms): 701 to 815 s each on 32 vCPUs (AMD EPYC, Intel Xeon).", "PBEsol single point of a capacitor in VASP, 2 runs (113 to 114 atoms): 1,074 to 1,480 s each on 32 vCPUs (AMD EPYC).", "r²SCAN+rVV10 single point of a capacitor with spin in VASP, 2 runs (113 to 114 atoms): 1,820 to 2,447 s each on 32 vCPUs (AMD EPYC, Intel Xeon).", "TASK single point of a capacitor in VASP (114 atoms): 727 s on 32 vCPUs (Intel Xeon).", "r²SCAN+rVV10 band edges and Berry phase of a crystal that repeats the film's middle in VASP (12 atoms): 73 s on 32 vCPUs (AMD EPYC)."]}